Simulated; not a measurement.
{"series": "Vacancies, alone or with a guest, diffusing along the coincidence interface of Al3Sc(111) with Ru(0001)", "what_changes": "the moving element", "about": "These values are gathered from the members' own records, and the series may have further members that aren't given here. A pair of members is compared in the methods that have both. The methods disagree on it if two put it in opposite orders, each by more than any stated margin, and it's otherwise too close to tell if one is within that margin. Signs are counted likewise. A percentage is null where the mean size is within the margin. Agreement between methods doesn't show that they're right.", "quantities": [{"quantity": "migration barrier in the easiest direction, in eV", "methods_and_checks": ["r²SCAN forms and saddles in the DFT code, from a learned potential's search, with the other methods as single points on those structures, scaled to their own lattices. They're at 0 K, with one defect in a small periodic cell. Each migration barrier counts from the lowest state in its own cell, so an interface that binds the mover can have a higher one than the crystal and still carry more. A migration barrier leaves out the cost of forming the defect. Antisites weren't sought beside a guest, while one of the host's own defects stands for any small group that was found with that atom less or more. Guests weren't tried inside the liner or cap. This sort missed its lab check, of activation energies along wires' interfaces. Differences between liners or caps were off by 0.39 eV, or 128% of their measured size. Real liners and caps are often amorphous, and ours are crystals."], "members": [{"member": "the Al vacancy", "note": "For the Al vacancy, at the interface: at its highest point in either direction the two sides have sheared by 0.4 Å, which one defect couldn't do to a wide interface, so that barrier may depend on the cell's width.", "r²SCAN": 0.71, "PBEsol": 0.59, "RPBE": 0.63}, {"member": "S in place of Al, with one Al vacancy", "note": "For S in place of Al, with one Al vacancy, at the interface: in its lowest form the two sides have sheared by 0.4 Å, which one defect couldn't do to a wide interface, so its energy depends on the cell's coverage.", "r²SCAN": 1.78, "PBEsol": 1.87, "RPBE": 1.61}, {"member": "Cl in place of Al, with one Al vacancy", "note": "For Cl in place of Al, with one Al vacancy, at the interface: in this narrow cell it can travel through its periodic image, by a closed row of displaced atoms or by leaving a part of itself behind, which is no lone defect's route. Such forms, and the hops whose proposed paths do so, were set aside, though one such form lies 0.29 eV lower in r²SCAN, at the relaxations' settings. For Cl in place of Al, with one Al vacancy, at the interface: in its lowest form the two sides have sheared by 0.4 Å, which one defect couldn't do to a wide interface, so its energy depends on the cell's coverage.", "r²SCAN": 1.95, "PBEsol": 1.8, "RPBE": 1.64}, {"member": "the Sc vacancy", "r²SCAN": 2.06, "PBEsol": 1.89, "RPBE": 1.89}], "agreement": {"margin": 0.05, "all methods": {"on_each_member's_sign": {"agree": 4, "disagree": 0}, "on_each_pair's_order": {"agree": 4, "disagree": 1, "too_close_to_tell": 1}}, "PBEsol against r²SCAN": {"on_each_member's_sign": {"agree": 4, "disagree": 0}, "on_each_pair's_order": {"agree": 4, "disagree": 1, "too_close_to_tell": 1}, "mean_difference": -0.0875, "mean_absolute_difference_as_percent_of_the_mean_size": 8.2, "mean_absolute_difference_in_changes_between_members_as_percent_of_their_mean_size": 19.2}, "RPBE against r²SCAN": {"on_each_member's_sign": {"agree": 4, "disagree": 0}, "on_each_pair's_order": {"agree": 5, "disagree": 0, "too_close_to_tell": 1}, "mean_difference": -0.183, "mean_absolute_difference_as_percent_of_the_mean_size": 11.2, "mean_absolute_difference_in_changes_between_members_as_percent_of_their_mean_size": 16.4}}}, {"quantity": "segregation energy of the lowest state, in eV (negative where it's bound)", "methods_and_checks": ["r²SCAN forms and saddles in the DFT code, from a learned potential's search, with the other methods as single points on those structures, scaled to their own lattices. They're at 0 K, with one defect in a small periodic cell. Each migration barrier counts from the lowest state in its own cell, so an interface that binds the mover can have a higher one than the crystal and still carry more. A migration barrier leaves out the cost of forming the defect. Antisites weren't sought beside a guest, while one of the host's own defects stands for any small group that was found with that atom less or more. Guests weren't tried inside the liner or cap. This sort missed its lab check, of activation energies along wires' interfaces. Differences between liners or caps were off by 0.39 eV, or 128% of their measured size. Real liners and caps are often amorphous, and ours are crystals. "], "members": [{"member": "the Al vacancy", "note": "For the Al vacancy, at the interface: at its highest point in either direction the two sides have sheared by 0.4 Å, which one defect couldn't do to a wide interface, so that barrier may depend on the cell's width.", "r²SCAN": -0.03, "PBEsol": -0.01, "RPBE": -0.04}, {"member": "S in place of Al, with one Al vacancy", "note": "For S in place of Al, with one Al vacancy, at the interface: in its lowest form the two sides have sheared by 0.4 Å, which one defect couldn't do to a wide interface, so its energy depends on the cell's coverage.", "r²SCAN": -1.15, "PBEsol": -1.06, "RPBE": -0.96}, {"member": "Cl in place of Al, with one Al vacancy", "note": "For Cl in place of Al, with one Al vacancy, at the interface: in this narrow cell it can travel through its periodic image, by a closed row of displaced atoms or by leaving a part of itself behind, which is no lone defect's route. Such forms, and the hops whose proposed paths do so, were set aside, though one such form lies 0.29 eV lower in r²SCAN, at the relaxations' settings. For Cl in place of Al, with one Al vacancy, at the interface: in its lowest form the two sides have sheared by 0.4 Å, which one defect couldn't do to a wide interface, so its energy depends on the cell's coverage.", "r²SCAN": -1.04, "PBEsol": -0.87, "RPBE": -0.75}, {"member": "the Sc vacancy", "r²SCAN": -0.8, "PBEsol": -0.67, "RPBE": -0.74}], "agreement": {"margin": 0.05, "all methods": {"on_each_member's_sign": {"agree": 3, "disagree": 0, "too_close_to_tell": 1}, "on_each_pair's_order": {"agree": 5, "disagree": 0, "too_close_to_tell": 1}}, "PBEsol against r²SCAN": {"on_each_member's_sign": {"agree": 3, "disagree": 0, "too_close_to_tell": 1}, "on_each_pair's_order": {"agree": 6, "disagree": 0}, "mean_difference": 0.102, "mean_absolute_difference_as_percent_of_the_mean_size": 13.6, "mean_absolute_difference_in_changes_between_members_as_percent_of_their_mean_size": 13.6}, "RPBE against r²SCAN": {"on_each_member's_sign": {"agree": 3, "disagree": 0, "too_close_to_tell": 1}, "on_each_pair's_order": {"agree": 5, "disagree": 0, "too_close_to_tell": 1}, "mean_difference": 0.133, "mean_absolute_difference_as_percent_of_the_mean_size": 18.2, "mean_absolute_difference_in_changes_between_members_as_percent_of_their_mean_size": 28.6}}}, {"quantity": "migration barrier in the easiest direction less the perfect crystal's, in eV", "methods_and_checks": ["r²SCAN forms and saddles in the DFT code, from a learned potential's search, with the other methods as single points on those structures, scaled to their own lattices. They're at 0 K, with one defect in a small periodic cell. Each migration barrier counts from the lowest state in its own cell, so an interface that binds the mover can have a higher one than the crystal and still carry more. A migration barrier leaves out the cost of forming the defect. Antisites weren't sought beside a guest, while one of the host's own defects stands for any small group that was found with that atom less or more. Guests weren't tried inside the liner or cap. This sort missed its lab check, of activation energies along wires' interfaces. Differences between liners or caps were off by 0.39 eV, or 128% of their measured size. Real liners and caps are often amorphous, and ours are crystals."], "members": [{"member": "the Al vacancy", "note": "For the Al vacancy, at the interface: at its highest point in either direction the two sides have sheared by 0.4 Å, which one defect couldn't do to a wide interface, so that barrier may depend on the cell's width.", "r²SCAN": -0.35, "PBEsol": -0.4, "RPBE": -0.28}, {"member": "S in place of Al, with one Al vacancy", "note": "For S in place of Al, with one Al vacancy, at the interface: in its lowest form the two sides have sheared by 0.4 Å, which one defect couldn't do to a wide interface, so its energy depends on the cell's coverage.", "r²SCAN": 0.38, "PBEsol": 0.52, "RPBE": 0.38}, {"member": "Cl in place of Al, with one Al vacancy", "note": "For Cl in place of Al, with one Al vacancy, at the interface: in this narrow cell it can travel through its periodic image, by a closed row of displaced atoms or by leaving a part of itself behind, which is no lone defect's route. Such forms, and the hops whose proposed paths do so, were set aside, though one such form lies 0.29 eV lower in r²SCAN, at the relaxations' settings. For Cl in place of Al, with one Al vacancy, at the interface: in its lowest form the two sides have sheared by 0.4 Å, which one defect couldn't do to a wide interface, so its energy depends on the cell's coverage.", "r²SCAN": 0.35, "PBEsol": 0.29, "RPBE": 0.23}, {"member": "the Sc vacancy", "r²SCAN": -1.82, "PBEsol": -1.64, "RPBE": -1.34}], "agreement": {"margin": 0.05, "all methods": {"on_each_member's_sign": {"agree": 4, "disagree": 0}, "on_each_pair's_order": {"agree": 5, "disagree": 0, "too_close_to_tell": 1}}, "PBEsol against r²SCAN": {"on_each_member's_sign": {"agree": 4, "disagree": 0}, "on_each_pair's_order": {"agree": 5, "disagree": 0, "too_close_to_tell": 1}, "mean_difference": 0.0525, "mean_absolute_difference_as_percent_of_the_mean_size": 14.8, "mean_absolute_difference_in_changes_between_members_as_percent_of_their_mean_size": 12.5}, "RPBE against r²SCAN": {"on_each_member's_sign": {"agree": 4, "disagree": 0}, "on_each_pair's_order": {"agree": 5, "disagree": 0, "too_close_to_tell": 1}, "mean_difference": 0.107, "mean_absolute_difference_as_percent_of_the_mean_size": 23.1, "mean_absolute_difference_in_changes_between_members_as_percent_of_their_mean_size": 25.6}}}, {"quantity": "activation energy of that mover's dilute flux in the easiest direction less the perfect crystal's, in eV (with the segregation energy counted)", "methods_and_checks": ["r²SCAN forms and saddles in the DFT code, from a learned potential's search, with the other methods as single points on those structures, scaled to their own lattices. They're at 0 K, with one defect in a small periodic cell. Each migration barrier counts from the lowest state in its own cell, so an interface that binds the mover can have a higher one than the crystal and still carry more. A migration barrier leaves out the cost of forming the defect. Antisites weren't sought beside a guest, while one of the host's own defects stands for any small group that was found with that atom less or more. Guests weren't tried inside the liner or cap. This sort missed its lab check, of activation energies along wires' interfaces. Differences between liners or caps were off by 0.39 eV, or 128% of their measured size. Real liners and caps are often amorphous, and ours are crystals. "], "members": [{"member": "the Al vacancy", "note": "For the Al vacancy, at the interface: at its highest point in either direction the two sides have sheared by 0.4 Å, which one defect couldn't do to a wide interface, so that barrier may depend on the cell's width.", "r²SCAN": -0.38, "PBEsol": -0.41, "RPBE": -0.32}, {"member": "S in place of Al, with one Al vacancy", "note": "For S in place of Al, with one Al vacancy, at the interface: in its lowest form the two sides have sheared by 0.4 Å, which one defect couldn't do to a wide interface, so its energy depends on the cell's coverage.", "r²SCAN": -0.77, "PBEsol": -0.54, "RPBE": -0.58}, {"member": "Cl in place of Al, with one Al vacancy", "note": "For Cl in place of Al, with one Al vacancy, at the interface: in this narrow cell it can travel through its periodic image, by a closed row of displaced atoms or by leaving a part of itself behind, which is no lone defect's route. Such forms, and the hops whose proposed paths do so, were set aside, though one such form lies 0.29 eV lower in r²SCAN, at the relaxations' settings. For Cl in place of Al, with one Al vacancy, at the interface: in its lowest form the two sides have sheared by 0.4 Å, which one defect couldn't do to a wide interface, so its energy depends on the cell's coverage.", "r²SCAN": -0.68, "PBEsol": -0.58, "RPBE": -0.52}, {"member": "the Sc vacancy", "r²SCAN": -2.62, "PBEsol": -2.3, "RPBE": -2.08}], "agreement": {"margin": 0.05, "all methods": {"on_each_member's_sign": {"agree": 4, "disagree": 0}, "on_each_pair's_order": {"agree": 5, "disagree": 0, "too_close_to_tell": 1}}, "PBEsol against r²SCAN": {"on_each_member's_sign": {"agree": 4, "disagree": 0}, "on_each_pair's_order": {"agree": 5, "disagree": 0, "too_close_to_tell": 1}, "mean_difference": 0.155, "mean_absolute_difference_as_percent_of_the_mean_size": 15.3, "mean_absolute_difference_in_changes_between_members_as_percent_of_their_mean_size": 17.3}, "RPBE against r²SCAN": {"on_each_member's_sign": {"agree": 4, "disagree": 0}, "on_each_pair's_order": {"agree": 6, "disagree": 0}, "mean_difference": 0.238, "mean_absolute_difference_as_percent_of_the_mean_size": 21.3, "mean_absolute_difference_in_changes_between_members_as_percent_of_their_mean_size": 21.6}}}]}